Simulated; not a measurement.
{"material": "P4/nmm CuMnAs(001) on I-42m Cu₂WS₄(001)", "family": "metals on semiconductors and insulators", "design": {"substrate": "Cu2WS4", "film": "CuMnAs", "fit": 1}, "method": "One abrupt interface between two stoichiometric slabs in vacuum, at 0 K, with the film strained to the substrate. Indices are on the axes of each space group's standard setting. Each crystal was relaxed beforehand in r²SCAN+rVV10 in VASP. The learned potential PET-MAD ranked its faces and endings, and with D3 chose the arrangement, and but for magnetic metals and some other magnets set the film's thinning and inner displacements and each slab's far face, which DFT holds as they are. r²SCAN+rVV10 in our DFT code (PAW, 480 eV, dipole correction) relaxed up to 6 Å on each side of the interface, and the same atoms of each slab alone, for up to three pairs of endings. The values are those of the pair with the highest work of separation less the cost of its two cuts, which is the potential's less what the bare slabs gain in DFT. Band edges are those of the unstrained bulk crystals in HSE06, plus any spin–orbit shift from r²SCAN in VASP, lined up by the atoms' potentials in each slab's middle, and followed to the interface along any field there.", "check_against_measurements": {"summary": "The barriers were compared with published measurements on 249 pairs, whatever face was measured and with a pair's two barriers related by its measured gap, and were 0.45 eV off for electrons and 0.53 for holes (root mean square), with the largest misses on wide gaps. Their differences between two substrates under one metal beat predicting none, though for electrons only narrowly without the gaps of over 5 eV, but those between two metals on one substrate didn't: they were 0.44 eV off against 0.38, though 70% of those measured at 0.2 eV or more had the right sign. The works were compared with those of 62 pairs, mostly from liquid drops on ceramics or glass and then raised by 28% (the median by which the solid metals' calculated surface energies exceed their liquids' measured surface tensions), and were 0.76 J/m² too high on average, most of all on nitrides, SiC and diamond, and their differences were worse than predicting none (1.04 against 0.54 J/m²). The dipole is unchecked. Where two metals' barriers were calculated to differ by 0.65 eV or more, the measured difference was typically a third of that, so a ranking of metals is the calculation's, and may not hold in real contacts. The 25 electron barriers that were calculated at 0.6 eV or less, with 1.5 eV or more for holes, were 0.5 eV too low on average. About a fifth of the library was added after this comparison: most of its magnets, ordered alloys and semimetals, every crystal of over 24 atoms, and those with Pr, Nd or a noble gas. Eleven electron barriers with those metals, seven of them Cr's, were then 0.77 eV off, or 0.43 without Cr on BN, which was 2.2 eV too low. Three more were stopped unfinished.", "properties": {"electron barrier": {"bar": "missed, with an error in a change of substrate of 0.63 eV, against a bar of 0.40 and 1.31 for predicting no change", "least_change_taken_as_resolved": "0.65 eV"}, "hole barrier": {"bar": "missed, with an error in a change of substrate of 0.80 eV, against a bar of 0.40 and 1.71 for predicting no change", "least_change_taken_as_resolved": "0.8 eV"}}, "failed": {"a barrier's change between two metals on one substrate": "an error of 0.44 eV, against a bar of 0.40 and 0.38 for predicting no change", "work of separation": "an error in a change of 1.04 J/m², against a bar of 0.45 and 0.54 for predicting no change"}}, "known_limit": "Against measurements of liquid metals on crystals with a gap, this method's works of separation did worse than predicting no change. They are those of ideal, clean faces, and can be many times the measured ones, above all on diamond, SiC and nitrides. Our DFT code often warns that a k-mesh, which is shifted off Γ, lacks the crystal's symmetry. For 107 bulk crystals with that warning, the HSE06 gaps were within 0.1 eV of VASP's. Its effect on the slabs is untested.", "warnings": ["r²SCAN often makes a magnetic metal's moments too large, as it may CuMnAs's.", "Nothing tests how far the two crystals would react in time, or whether this interface could be grown. Other faces, endings or oxygen contents can give very different values."], "substrate": {"formula": "Cu2WS4", "space_group": "I-42m", "lattice_lengths_A": [5.397, 5.397, 10.104], "face": "(001)", "cells_in_the_ending": 1, "outer_planes_before_relaxing": "S₂, Cu₂W at 1.3 Å, S₂ at 2.6 Å", "on_the_relaxed_bare_face": "each element's outermost atom lies at a depth of 0.0 Å for S, 1.3 Å for W and 1.3 Å for Cu", "hse06_gap_eV": 2.3, "r2scan_rvv10_gap_without_spin_orbit_coupling_eV": 1.61, "spin_orbit_coupling_included": true, "bare_ionisation_energy_eV": 6.32, "bare_electron_affinity_eV": 4.02}, "film": {"formula": "CuMnAs", "space_group": "P4/nmm", "lattice_lengths_A": [3.777, 3.777, 6.269], "face": "(001)", "cells_in_the_ending": 1, "outer_planes_before_relaxing": "Cu₂, As at 1.7 Å, Mn at 2.1 Å", "on_the_relaxed_bare_face": "each element's outermost atom lies at a depth of 0.0 Å for Cu, 1.5 Å for As and 1.9 Å for Mn", "space_group_note": "The group is that without the spins. The cell was relaxed in a magnetic order of lower symmetry.", "note": "The lattice lengths are the unstrained crystal's, and the bare levels the strained film's.", "bare_work_function_eV": 4.62}, "fit": "2 cells of CuMnAs(001) on 1 of Cu₂WS₄(001), with [1-10] along [100], in 29.1 Å² and 52 atoms; the film is strained by +1.1% and +1.1% in the plane and −1.2% along its normal", "values": {"electron_barrier_eV": 0.51, "hole_barrier_eV": 1.79, "work_of_separation_J_per_m2": 1.04, "shortest_distance_across_A": 2.32, "interface_dipole_eV": 0.09}, "standard_errors": {}, "definitions": {"electron_barrier_eV": "The substrate's conduction edge less the Fermi level.", "hole_barrier_eV": "The Fermi level less the substrate's valence edge.", "work_of_separation_J_per_m2": "The energy to part the interface into two relaxed slabs, with the film still strained.", "shortest_distance_across_A": "The shortest distance between an atom of the substrate and one of the film.", "interface_dipole_eV": "How far joining raises the film's levels against the substrate's, from where a common vacuum level puts them."}, "search": ["the learned potential PET-MAD, with D3's dispersion, relaxed 32 placings of 2 pairs of endings, and has a work of separation of 1.46 J/m² for this one", "Cu₂WS₄ ends, before relaxing and in one cell of its face, in S₂, Cu₂W at 1.3 Å, S₂ at 2.6 Å", "CuMnAs ends, before relaxing and in one cell of its face, in Cu₂, As at 1.7 Å, Mn at 2.1 Å", "the potential has no spin, and was given Ti in place of Mn", "in the search, magnetic CuMnAs kept its bulk's structure throughout"], "other_endings": ["in the same DFT with CuMnAs ending in As, Mn at 0.5 Å, Mn at 2.5 Å, As at 3.0 Å, which ranks 0.60 J/m² behind: electron barrier 0.80 eV, hole barrier 1.50 eV, dipole +0.52 eV and work of separation 0.52 J/m², with a bare work function of 5.34 eV for CuMnAs and Mn–S nearest across (its joined cell's furthest atom, of Mn, moved 0.17 Å)"], "bonding": "shortest distance across 2.32 Å (Cu–S, the film's atom first); contacts within 1.17 times their covalent radii and 0.7 Å of both atoms' shortest: Cu–S 13.7 per nm² at 2.32–2.35 Å", "magnetism": ["bulk CuMnAs is antiferromagnetic, with 4.0 µB on Mn, which came lowest from 8 collinear starts in VASP's r²SCAN before it was relaxed, by 18 meV for each magnetic atom; longer and non-collinear orders weren't tried, and the real crystal's may differ", "in our DFT code's spheres, which differ from VASP's, its magnetic atoms nearest the interface have 3.9 µB on Mn, against 3.9 µB on Mn at the bare face; inside the slab they have 4.0 µB on Mn", "CuMnAs's cells are counted as magnetic ones, and its slab's moments needn't cancel", "with spins started as in the bulk, the joined cell has 0.8 µB, and its parts 0.4"], "moments_of_the_structures_atoms_bohr_magnetons": [0.0, 0.0, -0.0, -0.0, 0.0, 0.0, 0.0, 0.0, 0.0, 0.0, 0.0, 0.0, -0.0, -0.0, 0.0, 0.0, 0.0, 0.0, 0.0, 0.0, 0.0, 0.01, 0.02, 0.04, 0.01, 0.25, 0.02, 0.01, -0.09, 3.99, -3.9, 0.03, 0.01, 0.01, 0.02, 3.96, -3.9, -0.01, -0.0, 0.0, -0.09, 3.99, -3.9, 0.03, 0.01, 0.01, 0.02, 3.97, -3.9, -0.01, -0.01, -0.02], "structure": {"cell_A": [[5.397, 0.0, 0.0], [0.0, 5.397, 0.0], [0.0, 0.0, 44.8]], "symbols": "S S Cu Cu W S S S S Cu Cu W S S S S Cu Cu W S S S S Cu Cu W S S As Mn Mn As Cu Cu As Mn Mn As Cu Cu As Mn Mn As Cu Cu As Mn Mn As Cu Cu", "substrate_atoms": 28, "positions_from_the_learned_potential_A": [[3.99, 3.99, 7.26], [1.41, 1.41, 7.26], [0.0, 2.69, 8.56], [2.7, 0.0, 8.56], [2.7, 2.7, 8.54], [1.41, 3.98, 9.84], [3.98, 1.41, 9.84], [1.29, 1.29, 12.37], [4.11, 4.11, 12.37], [2.7, 0.0, 13.66], [0.0, 2.7, 13.66], [0.0, 0.0, 13.66], [4.11, 1.29, 14.95], [1.29, 4.11, 14.95], [3.99, 3.99, 17.43], [1.41, 1.41, 17.43], [0.0, 2.7, 18.72], [2.7, 0.0, 18.72], [2.7, 2.7, 18.72], [1.41, 3.99, 20.0], [3.99, 1.41, 20.0], [1.24, 1.25, 22.4], [4.2, 4.15, 22.4], [2.72, 0.01, 23.55], [0.02, 2.7, 23.63], [0.02, 5.4, 23.78], [3.97, 1.39, 24.93], [1.48, 4.01, 24.92], [0.13, 1.36, 37.54], [0.13, 4.06, 37.07], [0.13, 1.36, 35.09], [0.13, 4.06, 34.62], [1.48, 0.01, 32.98], [4.18, 0.01, 32.98], [0.13, 1.36, 31.35], [0.13, 4.06, 30.88], [0.13, 1.36, 28.89], [0.13, 4.06, 28.42], [1.48, 0.01, 26.79], [4.18, 0.01, 26.79], [2.83, 4.06, 37.54], [2.83, 1.36, 37.07], [2.83, 4.06, 35.09], [2.83, 1.36, 34.62], [4.18, 2.71, 32.98], [1.48, 2.71, 32.98], [2.83, 4.06, 31.35], [2.83, 1.36, 30.88], [2.83, 4.06, 28.89], [2.83, 1.36, 28.42], [4.18, 2.71, 26.79], [1.48, 2.71, 26.79]], "relaxed_positions_A": [[3.99, 3.99, 7.26], [1.41, 1.41, 7.26], [0.0, 2.69, 8.56], [2.7, 0.0, 8.56], [2.7, 2.7, 8.54], [1.41, 3.98, 9.84], [3.98, 1.41, 9.84], [1.29, 1.29, 12.37], [4.11, 4.11, 12.37], [2.7, 0.0, 13.66], [0.0, 2.7, 13.66], [0.0, 0.0, 13.66], [4.11, 1.29, 14.95], [1.29, 4.11, 14.95], [3.99, 3.99, 17.43], [1.41, 1.41, 17.43], [0.0, 2.7, 18.72], [2.7, 0.0, 18.72], [2.7, 2.7, 18.72], [1.41, 3.99, 20.0], [3.99, 1.41, 20.0], [1.25, 1.25, 22.44], [4.21, 4.15, 22.44], [2.73, 0.01, 23.58], [0.02, 2.69, 23.64], [0.04, 5.39, 23.87], [3.96, 1.44, 24.92], [1.51, 3.95, 24.92], [0.1, 1.37, 37.53], [0.1, 4.07, 37.06], [0.1, 1.37, 35.07], [0.1, 4.07, 34.6], [1.45, 0.02, 32.97], [4.15, 0.02, 32.97], [0.1, 1.37, 31.31], [0.1, 4.06, 30.88], [0.15, 1.36, 28.83], [0.1, 4.08, 28.38], [1.48, 0.0, 26.78], [4.24, 0.04, 26.76], [2.8, 4.07, 37.53], [2.8, 1.37, 37.06], [2.8, 4.07, 35.07], [2.8, 1.37, 34.6], [4.15, 2.72, 32.97], [1.45, 2.72, 32.97], [2.8, 4.06, 31.31], [2.8, 1.36, 30.87], [2.84, 4.07, 28.82], [2.82, 1.34, 28.36], [4.2, 2.72, 26.88], [1.49, 2.71, 26.88]], "largest_force_eV_per_A": 0.062}, "run_times": ["structure search with the learned potential PET-MAD and D3 (52 atoms): 88 s on 16 vCPUs (AMD EPYC).", "r²SCAN+rVV10 potentials and edges of a bulk crystal in our DFT code (7 atoms): 9 s on 16 vCPUs (AMD EPYC).", "HSE06 band edges of a bulk crystal in our DFT code (7 atoms): 12 s on 16 vCPUs (AMD EPYC).", "r²SCAN+rVV10 relaxation of a slab in our DFT code, 5 runs (24 to 52 atoms): 22 to 502 s each on 16 vCPUs (AMD EPYC).", "r²SCAN+rVV10 single point of a slab in our DFT code, 5 runs (24 to 52 atoms): 23 to 183 s each on 16 vCPUs (AMD EPYC, Intel Xeon)."]}